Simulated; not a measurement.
{"formula": "LaGaOS2", "space_group": "Pca2_1", "property": "Bader charges", "method": {"name": "r²SCAN, with Bader's analysis of the density", "program": "our DFT code", "known_error": "In our tests on over 100 crystals, our DFT code's and VASP's mean charges of an element differed by 0.01 e in the median, and by about 0.3 e at most, in perchlorates, where our DFT code's match a calculation with all the electrons."}, "notes": ["Sites are numbered by element in the order of the structure's list, and are given only where an element's atoms differ by 0.05 e or more.", "A Bader charge is not an oxidation state: in a salt it's usually smaller, and in an alloy it also counts how the atoms share the space.", "Our own script averages the atoms' charges, and gives any maximum of the density on a bond between two like atoms of a non-metal or metalloid to those atoms.", "The remaining notes are on the crystal's structure and ground state.", "The gap in r²SCAN is typically 20 to 30% too narrow, by our tests."], "caution": "The crystal's structure or ground state is in some doubt; see the notes after the results.", "structure": {"cell": {"a": 5.909, "b": 11.695, "c": 5.845}, "sites": [["La", "4a", 0.0011, 0.103, 0], ["Ga", "4a", 0.0758, 0.4009, 0.4155], ["O", "4a", 0.2495, 0.9991, 0.2479], ["S", "4a", 0.0091, 0.7745, 0.0024], ["S", "4a", 0.048, 0.4197, 0.0204]], "relaxed_in": "r²SCAN", "starting_structure": "a guess, made by putting other elements into another crystal's structure, and relaxing or resizing it with learned potentials"}, "values": {"mean_charges_e": {"La": 2.1, "Ga": 1.31, "O": -1.34, "S": -1.03}, "charges_of_unlike_sites_e": {"S1": -1.11, "S2": -0.96}, "mean_basin_volumes_Å3": {"La": 19.8, "Ga": 12.2, "O": 13.2, "S": 27.9}}, "ground_state": {"method": "r²SCAN", "program": "our DFT code", "energy_above_hull_meV_per_atom": 0, "magnetic_order": "none"}, "notes_on_the_results": {"notes": ["The remaining notes are on the crystal's structure and ground state.", "Learned potentials relaxed some other structures of this formula and put them higher, and DFT didn't calculate them, so one may still be lower."]}, "run_times": {"this_property": ["Our DFT code, r²SCAN single point with Bader charges (20 atoms, 100 k-points): 53 s on 4 vCPUs (AMD EPYC)."]}}